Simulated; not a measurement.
{"property": "how strain changes a point defect's energies", "host": "diamond", "formula": "C", "defect": "Al on a site of C paired with Mg on a site of C", "symbol": "Al_C–Mg_C", "method": "Plane-wave PAW DFT, in a supercell of 256 sites with one k-point away from Γ, Gaussian smearing of 0.01 eV and no symmetry, at 0 K and without vibrations, dispersion or spin–orbit coupling. Each charge starts from its own lowest site, structure and spin, which a search of many sites, rebonded shapes and random moves had found in r²SCAN and HSE06, without strain and with an older build. Other low shapes or spins were tried again here, and any that came lower was taken. HSE06 relaxed the atoms to 0.005 eV/Å without strain, and to 0.01 at each strain of the series. DD-r²SCAN and r²SCAN each moved the atoms again, without strain. Each method has its own lattice and elastic constants, and its cutoff's middle is 390 eV in HSE06, 450 eV in DD-r²SCAN and 450 eV in r²SCAN. DD-r²SCAN is a dielectric-dependent global hybrid on r²SCAN, whose 17.3% of exact exchange is the inverse of r²SCAN's optical permittivity. G₀W₀ gives only the slope of the host's gap, on r²SCAN's orbitals and lattice and among 6×6×6 k-points. Each relaxed cell was searched for lower electronic states, with an open shell's net spin held. A strained one starts from the unstrained structure and magnetic order, so another form may come lower under strain. Dipoles come from the stress less the perfect supercell's, averaged over the defect's own symmetry. Charged formation energies have Kumagai and Oba's correction, with r²SCAN's static permittivity and its slope in the strain. Their dipoles take the band edge's own slope, in place of the program's estimated offset.", "known_error": "Against measurements, and as a share of their mean size, HSE06 missed the volumes of 12 dopants in Si, Ge, GaAs and diamond by 20% on average, the pressure shifts of 16 levels in Si, Ge, GaAs and InP by 19%, and the traceless dipoles of 6 defects in Si and diamond by 26%, with every clear sign right. Most of those levels' shifts are largely the band's own. No other host was checked, and so no oxide or nitride.", "definitions": "Strain and stress are positive in tension. The conventional cell's a lies along x and its b in the plane of x and y, and tensors are listed as xx, yy, zz, yz, xz and xy. The elastic dipole is minus the formation energy's slope in the strain, with the atoms' chemical potentials fixed. The relaxation volume is that energy's slope in the pressure, where 1 Å³ is 6.24 meV/GPa. It's the crystal's change of volume at a fixed number of sites. An atom's listed neighbours are only its nearest, and may leave out bonds that are over about a tenth longer. A charged defect's values depend on where its electrons go, and have the Fermi level tied to the valence band's top unless they name the conduction band. Where a strain splits either edge, dipoles and slopes take its mean, while the series takes the highest valence state and the lowest conduction one. Under biaxial strain the crystal is a film on the named plane with a free face, and under uniaxial stress a bar along the named direction with free sides, both by linear elasticity. Slopes are for the printed orientation under each equivalent plane or direction. The series takes at each sign the one that lowers the energy most, as if the defect could turn. Each charge is oriented and turned by itself, so the difference of two charges' printed slopes needn't be a level's.", "notes": [], "host_crystal": {"space_group": "Fd-3m", "a_b_c_Å": {"HSE06": [3.545, 3.545, 3.545], "DD-r²SCAN": [3.546, 3.546, 3.546], "r²SCAN": [3.56, 3.56, 3.56]}, "volume_per_atom_Å3": {"HSE06": 5.57, "DD-r²SCAN": 5.57, "r²SCAN": 5.64}, "bulk_modulus_GPa": {"HSE06": 471, "DD-r²SCAN": 471, "r²SCAN": 451}, "elastic_constants_in_HSE06_GPa": {"C11": 1138, "C12": 137, "C44": 609}, "band_gap_eV": {"HSE06": 5.33, "DD-r²SCAN": 5.62, "r²SCAN": 4.36}, "gap_under_pressure_meV_per_GPa": {"HSE06": 5.3, "DD-r²SCAN": 5.4, "r²SCAN": 5.1, "G₀W₀": 6.2}, "dipole_to_add_per_unit_charge_for_the_conduction_band_in_HSE06_eV": [2.5, 2.5, 2.5, 0.0, 0.0, 0.0]}, "states": [{"charge": 1, "net_spin_μB": 2, "structure_in_HSE06": {"point_group_within_0.04_Å": "3m", "in_words": "One Mg has 3 C at 1.98 Å, 1 Al at 2.12 Å and 3 C at 2.24 Å, and lies 0.53 Å from a site of C, which in the perfect crystal has 4 neighbours at a mean 1.53 Å. One Al lies between the sites, with 6 C at 1.77 to 1.85 Å, 3 C at 2.10 Å and 1 Mg at 2.12 Å. A site of C, which in the perfect crystal has 4 neighbours at a mean 1.53 Å, is empty, with 1 Mg at 1.00 Å and 3 C at 1.74 Å from its middle. The largest moments, in μB, are 0.35 on C, 0.35 on C, 0.35 on C and 0.12 on Mg.", "nearest_atoms_Å": ["Mg -0.60 0.60 -0.60", "Al 0.62 -0.62 0.62", "C 0.95 -0.95 -1.09", "C -1.09 -0.95 0.95", "C 0.95 1.09 0.95", "C 1.83 -1.83 -0.10", "C -0.10 -1.83 1.83", "C 1.83 0.10 1.83", "C 0.09 1.91 -1.91", "C -1.91 -0.09 -1.91", "C -1.91 1.91 0.09", "C 0.86 -2.70 0.86", "C 2.70 -0.86 0.86", "C 0.86 -0.86 2.70"]}, "Bader_charges_and_volumes_in_HSE06": "Mg +1.61 e and 4.1 Å³; Al +2.46 e and 2.6 Å³", "elastic_dipole_eV": {"HSE06": [49.0, 49.0, 49.0, 7.4, -7.4, 7.4], "DD-r²SCAN": [49.1, 49.1, 49.1, 7.4, -7.4, 7.4], "r²SCAN": [48.1, 48.1, 48.1, 7.4, -7.4, 7.4]}, "relaxation_volume_Å3": {"HSE06": 16.7, "DD-r²SCAN": 16.7, "r²SCAN": 17.1}, "relaxation_volume_with_the_Fermi_level_at_the_conduction_band_Å3": {"HSE06": 17.5, "DD-r²SCAN": 17.6, "r²SCAN": 17.9}, "slopes_of_the_formation_energy": {"meV_per_%_of_biaxial_strain": {"(0 0 1), (0 1 0), (1 0 0)": {"HSE06": -862, "DD-r²SCAN": -873, "r²SCAN": -858}}, "meV_per_%_of_strain_under_uniaxial_stress": {"[1 1 0], [1 0 -1], [0 1 1]": {"HSE06": -502, "DD-r²SCAN": -506, "r²SCAN": -499}, "[1 -1 0], [1 0 1], [0 1 -1]": {"HSE06": -352, "DD-r²SCAN": -358, "r²SCAN": -348}}}}, {"charge": 0, "net_spin_μB": 1, "structure_in_HSE06": {"point_group_within_0.04_Å": "m", "in_words": "One Al has 3 C at 1.89 to 1.97 Å, 1 Mg at 2.15 Å and 3 C at 2.19 to 2.23 Å, and lies 0.54 Å from a site of C, which in the perfect crystal has 4 neighbours at a mean 1.53 Å. One Mg lies between the sites, with 6 C at 1.82 to 1.83 Å, 3 C at 2.07 to 2.08 Å and 1 Al at 2.15 Å. A site of C, which in the perfect crystal has 4 neighbours at a mean 1.53 Å, is empty, with 1 Al at 1.00 Å and 3 C at 1.74 Å from its middle. The largest moments, in μB, are 0.31 on C.", "nearest_atoms_Å": ["Al 0.59 0.59 0.63", "Mg -0.63 -0.62 -0.65", "C 1.15 -0.91 -0.92", "C -0.91 1.15 -0.92", "C -0.91 -0.91 1.14", "C 0.12 -1.81 -1.82", "C -1.81 0.12 -1.82", "C -1.81 -1.81 0.11", "C -0.08 1.88 1.83", "C 1.88 -0.08 1.83", "C 1.89 1.89 -0.10", "C -2.68 -0.84 -0.86", "C -0.85 -0.85 -2.69", "C -0.84 -2.68 -0.86"]}, "Bader_charges_and_volumes_in_HSE06": "Al +2.37 e and 3.4 Å³; Mg +1.62 e and 3.1 Å³", "elastic_dipole_eV": {"HSE06": [49.3, 49.3, 44.4, -12.8, -12.8, -16.6], "DD-r²SCAN": [49.6, 49.6, 44.3, -12.9, -12.9, -16.6], "r²SCAN": [48.5, 48.5, 43.7, -12.9, -12.9, -16.3]}, "relaxation_volume_Å3": {"HSE06": 16.2, "DD-r²SCAN": 16.3, "r²SCAN": 16.7}, "slopes_of_the_formation_energy": {"meV_per_%_of_biaxial_strain": {"(0 0 1)": {"HSE06": -879, "DD-r²SCAN": -894, "r²SCAN": -876}, "(0 1 0), (1 0 0)": {"HSE06": -818, "DD-r²SCAN": -829, "r²SCAN": -818}}, "meV_per_%_of_strain_under_uniaxial_stress": {"[1 1 0]": {"HSE06": -268, "DD-r²SCAN": -274, "r²SCAN": -267}, "[1 -1 0]": {"HSE06": -602, "DD-r²SCAN": -610, "r²SCAN": -598}, "[1 0 -1], [0 1 -1]": {"HSE06": -534, "DD-r²SCAN": -541, "r²SCAN": -534}, "[0 1 1], [1 0 1]": {"HSE06": -275, "DD-r²SCAN": -280, "r²SCAN": -273}}}}, {"charge": -1, "net_spin_μB": 0, "structure_in_HSE06": {"point_group_within_0.04_Å": "3m", "in_words": "One Al has 3 C at 1.87 Å and 1 Mg at 2.17 Å, and lies 0.46 Å from a site of C, which in the perfect crystal has 4 neighbours at a mean 1.53 Å. One Mg lies between the sites, with 6 C at 1.81 to 1.85 Å, 3 C at 2.10 Å and 1 Al at 2.17 Å. A site of C, which in the perfect crystal has 4 neighbours at a mean 1.53 Å, is empty, with 1 Al at 1.08 Å and 3 C at 1.75 Å from its middle.", "nearest_atoms_Å": ["Al 0.63 0.63 0.63", "Mg -0.63 -0.63 -0.63", "C 1.13 -0.94 -0.94", "C -0.94 1.13 -0.94", "C -0.94 -0.94 1.13", "C 0.10 -1.83 -1.83", "C -1.83 0.10 -1.83", "C -1.83 -1.83 0.10", "C -0.12 1.84 1.84", "C 1.84 1.84 -0.12", "C 1.84 -0.12 1.84", "C -2.70 -0.87 -0.87", "C -0.87 -0.87 -2.70", "C -0.87 -2.70 -0.87"]}, "Bader_charges_and_volumes_in_HSE06": "Al +2.39 e and 3.3 Å³; Mg +1.62 e and 3.2 Å³", "elastic_dipole_eV": {"HSE06": [48.4, 48.4, 48.4, -16.0, -16.0, -16.0], "DD-r²SCAN": [48.5, 48.5, 48.5, -16.2, -16.2, -16.2], "r²SCAN": [47.5, 47.5, 47.5, -15.7, -15.7, -15.7]}, "relaxation_volume_Å3": {"HSE06": 16.5, "DD-r²SCAN": 16.5, "r²SCAN": 16.9}, "relaxation_volume_with_the_Fermi_level_at_the_conduction_band_Å3": {"HSE06": 15.6, "DD-r²SCAN": 15.6, "r²SCAN": 16.1}, "slopes_of_the_formation_energy": {"meV_per_%_of_biaxial_strain": {"(0 0 1), (0 1 0), (1 0 0)": {"HSE06": -851, "DD-r²SCAN": -863, "r²SCAN": -848}}, "meV_per_%_of_strain_under_uniaxial_stress": {"[1 1 0], [0 1 1], [1 0 1]": {"HSE06": -260, "DD-r²SCAN": -264, "r²SCAN": -259}, "[1 -1 0], [1 0 -1], [0 1 -1]": {"HSE06": -583, "DD-r²SCAN": -591, "r²SCAN": -578}}}}], "levels": [{"transition": "(+1/0)", "above_the_valence_band_eV": {"HSE06": 0.83, "DD-r²SCAN": 1.0, "r²SCAN": 0.38}, "growth_of_its_distance_from_the_valence_band_meV_per_GPa": {"HSE06": -3, "DD-r²SCAN": -3, "r²SCAN": -3}, "growth_of_its_distance_from_the_conduction_band_meV_per_GPa": {"HSE06": 8, "DD-r²SCAN": 8, "r²SCAN": 8}}, {"transition": "(0/-1)", "above_the_valence_band_eV": {"HSE06": 1.5, "DD-r²SCAN": 1.61, "r²SCAN": 1.15}, "growth_of_its_distance_from_the_valence_band_meV_per_GPa": {"HSE06": 2, "DD-r²SCAN": 1, "r²SCAN": 1}, "growth_of_its_distance_from_the_conduction_band_meV_per_GPa": {"HSE06": 4, "DD-r²SCAN": 4, "r²SCAN": 4}}], "agreement_of_the_methods": "Each of the defect's volumes and slopes has 3 methods. Of the 18 that aren't close to zero, they agree on every sign, and their range is a median 2% of the largest size.", "series_in_HSE06": {"hydrostatic_pressure": {"volume_change_%": [-1.5, 0.0, 1.5], "pressure_GPa": [7.27, 0.0, -6.85], "band_gap_eV": [5.365, 5.327, 5.29], "charge_+1": {"change_in_formation_energy_meV": [741, 0, -728], "the_same_at_the_conduction_band_meV": [779, 0, -765], "mean_distance_from_Mg_to_its_3_nearest_C_Å": [1.97, 1.98, 1.99], "mean_distance_from_Al_to_its_6_nearest_C_Å": [1.805, 1.814, 1.823]}, "charge_0": {"change_in_formation_energy_meV": [721, 0, -709], "mean_distance_from_Al_to_its_3_nearest_C_Å": [1.908, 1.916, 1.925], "mean_distance_from_Mg_to_its_6_nearest_C_Å": [1.816, 1.825, 1.835]}, "charge_-1": {"change_in_formation_energy_meV": [732, 0, -721], "mean_distance_from_Al_to_its_3_nearest_C_Å": [1.862, 1.869, 1.876], "mean_distance_from_Mg_to_its_6_nearest_C_Å": [1.819, 1.829, 1.839]}, "(+1/0)_above_the_valence_band_eV": [0.808, 0.828, 0.848], "(0/-1)_above_the_valence_band_eV": [1.515, 1.503, 1.491]}, "biaxial_strain_on_(0 0 1)_unless_another_is_named": {"strain_%": [-2.0, -1.0, 0.0, 1.0, 2.0], "stress_GPa": [-26.75, -12.89, 0.0, 11.97, 23.08], "volume_change_per_unit_strain": 1.76, "band_gap_eV": [5.068, 5.2, 5.327, 4.951, 4.59], "rise_of_the_valence_top_beyond_its_mean_slope_meV": [146, 69, 0, 130, 254], "what_spin–orbit_coupling_would_add_to_that_rise_meV": [0, 0, 0, -5, -5], "charge_+1": {"change_in_formation_energy_meV": [1854, 927, 0, -735, -1481], "the_same_at_the_conduction_band_meV": [1595, 800, 0, -1111, -2218], "mean_distance_from_Mg_to_its_3_nearest_C_Å": [1.956, 1.968, 1.98, 1.992, 2.003], "mean_distance_from_Al_to_its_6_nearest_C_Å": [1.793, 1.803, 1.814, 1.825, 1.836]}, "charge_0": {"plane": ["(0 1 0)", "(0 1 0)", null, "(0 0 1)", "(0 0 1)"], "change_in_formation_energy_meV": [1585, 800, 0, -875, -1742], "mean_distance_from_Al_to_its_3_nearest_C_Å": [1.897, 1.906, 1.916, 1.928, 1.939], "mean_distance_from_Mg_to_its_6_nearest_C_Å": [1.803, 1.814, 1.825, 1.836, 1.848]}, "charge_-1": {"change_in_formation_energy_meV": [1571, 786, 0, -980, -1950], "mean_distance_from_Al_to_its_3_nearest_C_Å": [1.852, 1.861, 1.869, 1.878, 1.886], "mean_distance_from_Mg_to_its_6_nearest_C_Å": [1.806, 1.817, 1.829, 1.84, 1.853]}, "(+1/0)_above_the_valence_band_eV": [0.559, 0.701, 0.828, 0.688, 0.567], "(0/-1)_above_the_valence_band_eV": [1.489, 1.49, 1.503, 1.399, 1.296]}, "uniaxial_stress_along_[1 1 0]_unless_another_is_named": {"strain_%": [-1.0, 0.0, 1.0], "stress_GPa": [-12.67, 0.0, 11.93], "volume_change_per_unit_strain": 0.87, "band_gap_eV": [5.246, 5.327, 5.129], "rise_of_the_valence_top_beyond_its_mean_slope_meV": [52, 0, 63], "what_spin–orbit_coupling_would_add_to_that_rise_meV": [-4, 0, -4], "charge_+1": {"direction": ["[1 -1 0]", null, "[1 1 0]"], "change_in_formation_energy_meV": [400, 0, -447], "the_same_at_the_conduction_band_meV": [319, 0, -645], "mean_distance_from_Mg_to_its_3_nearest_C_Å": [1.972, 1.98, 1.984], "mean_distance_from_Al_to_its_6_nearest_C_Å": [1.81, 1.814, 1.821]}, "charge_0": {"direction": ["[1 1 0]", null, "[1 -1 0]"], "change_in_formation_energy_meV": [262, 0, -602], "mean_distance_from_Al_to_its_3_nearest_C_Å": [1.909, 1.916, 1.92], "mean_distance_from_Mg_to_its_6_nearest_C_Å": [1.821, 1.825, 1.832]}, "charge_-1": {"direction": ["[1 1 0]", null, "[1 -1 0]"], "change_in_formation_energy_meV": [201, 0, -648], "mean_distance_from_Al_to_its_3_nearest_C_Å": [1.864, 1.869, 1.873], "mean_distance_from_Mg_to_its_6_nearest_C_Å": [1.824, 1.829, 1.836]}, "(+1/0)_above_the_valence_band_eV": [0.691, 0.828, 0.673], "(0/-1)_above_the_valence_band_eV": [1.443, 1.503, 1.458]}}, "run_times": ["HSE06 relaxation and search for lower states of the perfect supercell, in the DFT code (256 atoms): 571 s on 8 vCPUs (AMD EPYC).", "HSE06 relaxation and search for lower states, in the DFT code, 3 runs (256 atoms): 29 to 46 s each on one H100.", "HSE06 relaxations and searches for lower states under strain of the perfect supercell, in the DFT code, 3 runs (256 atoms): 35 to 52 s each on one H200.", "HSE06 relaxations and searches for lower states under strain of the perfect supercell, in the DFT code, 2 runs (256 atoms): 37 to 60 s each on one H100.", "HSE06 relaxations and searches for lower states under strain, in the DFT code, 3 runs (256 atoms): 131 to 157 s each on one H100.", "r²SCAN relaxation and search for lower states of the perfect supercell, in the DFT code (256 atoms): 114 s on 8 vCPUs (AMD EPYC).", "r²SCAN relaxation, in the DFT code, 2 runs (256 atoms): 29 to 258 s each on 8 vCPUs (Intel Xeon).", "DD-r²SCAN relaxation and search for lower states of the perfect supercell, in the DFT code (256 atoms): 37 s on one H200.", "DD-r²SCAN relaxation and search for lower states, in the DFT code, 3 runs (256 atoms): 33 to 39 s each on one H100.", "r²SCAN relaxation and search for lower states, in the DFT code, 3 runs (256 atoms): 116 to 250 s each on 8 vCPUs (AMD EPYC 9755)."]}